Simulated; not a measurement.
{"series": "180° walls in monolayers of SnS's type, with X and S above, Pb and S below", "what_changes": "the element X", "about": "These values are gathered from the members' own records, and the series may have further members that aren't given here. A pair of members is compared in the methods that have both. The methods disagree on it if two put it in opposite orders, each by more than any stated margin, and it's otherwise too close to tell if one is within that margin. Signs are counted likewise. A percentage is null where the mean size is within the margin. Agreement between methods doesn't show that they're right.", "quantities": [{"quantity": "the lower wall's energy in the wider stripes, in meV/Å", "methods_and_checks": ["Plane-wave PAW DFT in VASP, for free-standing layers with static nuclei, each in its method's own structure. Each layer's type of structure is assumed, and it may never have been made in that form. These walls weren't checked against measurements."], "members": [{"member": "PbGeS₂ (Ge and S above, Pb and S below)", "r²SCAN+rVV10": 70.46, "PBEsol": 42.03, "LDA": 40.76}, {"member": "PbSnS₂ (Sn and S above, Pb and S below)", "note": "Its own record lists a doubt.", "r²SCAN+rVV10": 20.33}]}]}